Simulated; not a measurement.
{"film": "amorphous In–Ga–Zn oxide (In:Ga:Zn = 3:1:1)", "defect": "one F in place of an O", "series": "F atoms in place of O in amorphous In–Ga–Zn oxide (In:Ga:Zn = 3:1:1), from site to site", "method": "Plane-wave PAW DFT in our DFT code, at the one k-point (¼, ¼, ¼) and at the film's own fixed lattice. r²SCAN found the structures, with the middle of a smooth cutoff at 330 eV in the searches and then at 540 eV. HSE06, DD-PBE0 and HISS are single points at those structures, at 510 eV. DD-PBE0 has 1/ε∞ = 0.26 of exact exchange, by the film's calculated ε∞, and HISS is a double range-separated hybrid. An even number of electrons was relaxed without spin, and then tested for a lower magnetic state in r²SCAN, but not in the hybrids. \"HSE06, relaxed\" is no single point, but has each structure converged again in HSE06. At each charge DFT relaxed starting structures about the site. Where a first round of those gave a form of the wanted sort, with an even number of electrons, a learned potential proposed more. The lowest form of that sort was taken, which needn't be the lowest in the cell. Where hops were searched, it then settled, step by step, into any lower minimum that it reaches with its charge kept, either over less than 0.2 eV or, if that minimum is no hop away, by a way no higher than its lowest hop. The film wasn't annealed about it. At +1 it's the ion F⁻ at the chosen O's site, or within 2.5 Å of it. At −1, r²SCAN searched for a form that traps two further electrons on metals, of which one lies within 4.2 Å of that site or of the ion. Where there is none, or the level (+1/−1) lies over the conduction edge, it's a shallow donor as far as this search shows, and any such trap is at most metastable. Its starts had the ion at or beside its site, so that form and level are for an ion that has had no time to diffuse away. Parting into a neutral vacancy and a distant ion is often lower, and is estimated apart, where both were calculated. That adds the vacancy's formation energy to that of the added ion that is its cell's lowest in r²SCAN, with no interaction or barrier. Charge 0 wasn't searched, since all three traps of one electron that we tested gave it to the band in a larger cell. A hop moves the defect by over 1.5 Å, or changes which anions are bonded to each other. It keeps its charge all the way, and in r²SCAN has a barrier back of at least 0.15 eV. Ways on which the charge leaves for a band weren't aimed at, and don't count. A move of under 2.5 Å counts only if the ion both loses a metal and gains one. Changing places with an O was hardly searched. A hop may only cross the void that it's in, and leaving that can take several times as much, so the lowest doesn't show how mobile it is. Its hops were aimed at places between the film's atoms. Most leave its own site vacant, though an O may move in. Those by way of a second vacancy, which may be far lower, weren't searched. A hop's barrier is r²SCAN's highest saddle over the start, with no zero-point energy or correction for images. Where it has several, those within 0.1 eV of that one were tested too, and some lower ones, as where its prefactor is large. Its rate adds the waiting time over any of them that lengthens the wait by a quarter or more in some method. An untested one may still be the slowest. A rate is along that one way, and counts no time in any minimum but the start. A hop's end may fall further. A single hop may be undone, so these aren't the activation energies of diffusion. Climbing-image nudged elastic bands (NEBs) ran towards the likeliest neighbouring minima. A saddle was sought at each hump, and any that converged was relaxed down both sides, until saddles, or NEBs with no hump, joined the two ends, or a few rounds had run. The lowest hops found are given, with each sort of end in turn. Rates are from harmonic transition-state theory with quantum modes and no thermal expansion, times Skodje and Truhlar's tunnelling factor for a parabolic barrier. A prefactor is one saddle's rate divided by exp(−barrier/kT), so it includes the zero-point energy, which the barrier leaves out. Every method's rate has r²SCAN's prefactor, in which any other mode within 15 cm⁻¹ of zero counts as 15. The modes are the whole cell's, at the lower cutoff. Structures and charges are r²SCAN's. A way that was still unjoined after a few rounds of NEBs was dropped, unless those put it under every joined hop, in which case more were run. In, Ga and Zn count as bonded to O, F or N within 2.65, 2.35 and 2.5 Å, and to Cl within 0.35 more. Two anions are bonded within 2.1 Å, or 2.3 with Cl. A metal's count of O leaves out an added O₂. Its bond to O is broken or made if it passes that length by 0.15 Å on both sides.", "film's_making": "The film is modelled by 8 cubic, periodic and stoichiometric cells of 168 atoms, with no surface and no hydrogen of their own. A learned potential cooled each from a melt, at 10 K/ps from 1,900 to 700 K, at no pressure. r²SCAN relaxed the cells to zero pressure, though a cube keeps a shear stress of about 1 GPa, and aged them: it put a vacancy (neutral, and +2) or a proton at each O, or a hydride beside each metal atom, relaxed, undid that and relaxed again, and kept any form that was over 0.04 eV lower with no O–O or metal–metal bond. A wider search can still find lower ones. A sputtered or ALD film isn't made so, and its structure may differ.", "known_errors": "At 14 sites of seven such defects in two compositions, r²SCAN's search was repeated with about twice the starts and paths. Two, of F and Cl in an O's place, found lower starts and hadn't ended. Of the others' 14 lowest barriers, eight stayed within 0.05 eV, and six fell, by 3 to 23%, so a lower hop is often missed. Converged again in cells four times as large, in r²SCAN at the lower cutoff, 13 barriers moved by 0.06 eV (root mean square; 4% of their mean), and one of them by about 20%. Another, which moves 26 atoms, didn't converge there. At the same structures, 94 r²SCAN barriers, none of them O₂'s, differed in VASP by 0.05 eV (root mean square; 4% of their mean), and the oxide ion's by 9%. Against the RPA at the same structures, 131 barriers of F, Cl, N₂ and the oxide ion differed by 8% in r²SCAN, 4% in HSE06, 5% in DD-PBE0 and 14% in HISS (root mean squares, over their mean of 1.3 eV). These defects' prefactors weren't tested, and nor was the harmonic approximation.", "lab_check": "We know of no measured barrier or rate that is surely this defect's, so these values are unchecked.", "cell": {"atoms": "In42 Ga14 Zn14 O98", "side_Å": 13.01, "film's_density_g/cm³": 6.27}, "site": "cell 1, site 95 (In2Zn), an O that was chosen at random, apart from its cell's others", "charges": [{"charge": "+1", "start": {"it_is": "a fluoride ion", "its_anions": [{"atom": "F", "its_metals_(and_how_many_O_each_has)": "Zn at 2.07 Å (3 O), In at 2.11 Å (5 O), In at 2.12 Å (5 O)", "Bader_charge_e": -0.78}]}, "search": "18 relaxations at neighbouring places, 17 NEBs and 18 saddles, some of which may be the same", "hops": [{"hop": "F moves to another place", "its_move_Å": 1.88, "its_metals": {"kept": "In2", "lost": "Zn", "gained": "In"}, "from_its_site_at_the_start_and_the_end_Å": [0.1, 1.8], "an_O_ends_within_1_Å_of_where_it_was": false, "saddles_on_the_way": 2, "film's_change": {"furthest_move": "O by 2.00 Å", "move_over_0.5_Å": "3 O and 1 F", "bonds_broken": "2 In–O and 1 Ga–O", "bonds_made": "1 In–O and 1 Zn–O"}, "saddle": {"its_unstable_mode_moves_most": "O", "its_anions": [{"atom": "F", "its_metals_(and_how_many_O_each_has)": "In at 2.12 Å (5 O), In at 2.14 Å (5 O), In at 2.28 Å (4 O)", "Bader_charge_e": -0.79}], "moving_O's_metals": "Zn at 1.92 Å (4 O), Zn at 1.95 Å (4 O), In at 2.02 Å (5 O)", "atoms_within_3.5_Å_of_the_moving_O_xyz": "O 0.00 0.00 0.00; Zn 0.99 -0.26 -1.62; Zn -1.90 -0.40 -0.17; In 0.92 -0.17 1.79; Ga -0.64 2.23 -1.32; O -1.96 1.03 -1.58; O 1.07 1.70 -1.87; F 1.64 -2.04 1.04; O -1.68 -2.30 0.20; O -0.10 -1.82 -2.30; In 0.34 -2.93 -0.38; O 2.61 1.21 0.96; O 0.39 1.50 2.87; O -0.46 -1.56 2.92; O -0.79 3.28 0.21", "imaginary_wavenumber_cm⁻¹": 63}, "end": {"it_is": "a fluoride ion", "its_anions": [{"atom": "F", "its_metals_(and_how_many_O_each_has)": "In at 2.16 Å (6 O), In at 2.17 Å (4 O), In at 2.22 Å (5 O)", "Bader_charge_e": -0.8}]}, "end_over_the_start_eV": {"r²SCAN": 0.17, "HSE06": 0.11, "DD-PBE0": 0.1, "HISS": 0.0, "HSE06, relaxed": 0.12}, "barrier_eV": {"r²SCAN": 0.32, "HSE06": 0.27, "DD-PBE0": 0.26, "HISS": 0.19, "HSE06, relaxed": 0.28}, "barrier's_range_across_methods": {"eV": 0.13, "percent_of_their_mean": 47}, "zero-point_change_eV": 0.01, "rates": {"100 °C": {"prefactor_THz": 0.52, "log10_of_the_rate_per_second": {"r²SCAN": 7.4, "HSE06": 8.1, "DD-PBE0": 8.2, "HISS": 9.1, "HSE06, relaxed": 7.9}, "range_in_decades": 1.7}, "250 °C": {"prefactor_THz": 0.56, "log10_of_the_rate_per_second": {"r²SCAN": 8.7, "HSE06": 9.1, "DD-PBE0": 9.2, "HISS": 9.9, "HSE06, relaxed": 9.0}, "range_in_decades": 1.2}, "400 °C": {"prefactor_THz": 0.57, "log10_of_the_rate_per_second": {"r²SCAN": 9.4, "HSE06": 9.7, "DD-PBE0": 9.8, "HISS": 10.3, "HSE06, relaxed": 9.6}, "range_in_decades": 0.9}}}], "barriers_of_the_other_hops_that_were_found,_in_r²SCAN_at_the_lower_cutoff_eV": [1.27, 2.05], "notes": ["r²SCAN's search also met a minimum 0.72 eV under the start, with the defect 3.2 Å away and 2 of the atoms moved by over 0.5 Å."]}], "note_on_the_runs": "A run of rough relaxations has up to four, with the time of all and the steps of the longest.", "run_times": ["rough r²SCAN relaxations of a search, in our DFT code, 5 runs (168 atoms): 456 to 927 s each on 4 vCPUs (AMD EPYC).", "rough r²SCAN bands, with their saddles and descents, in our DFT code, 17 runs (168 atoms): 308 to 4,055 s each on 4 vCPUs (AMD EPYC, AMD EPYC 9755, Intel Xeon).", "r²SCAN saddle search and single point, in our DFT code (168 atoms): 296 s on 8 vCPUs (AMD EPYC 9755).", "single points in HSE06, DD-PBE0, HISS, with the search for lower states, in our DFT code, 2 runs (168 atoms): 44 s each on one H100.", "HSE06 saddle search and single point, in our DFT code (168 atoms): 30 s on one H100.", "r²SCAN relaxation and single point, in our DFT code (168 atoms): 371 s on 8 vCPUs (Intel Xeon).", "HSE06 relaxation and single point, in our DFT code (168 atoms): 24 s on one H100.", "the whole cell's rough r²SCAN force constants, by finite differences, in our DFT code, 3 runs (168 atoms): 195 to 233 s each on one H100.", "single points in r²SCAN, HSE06, DD-PBE0, HISS, with the search for lower states, in our DFT code, 2 runs (168 atoms): 41 to 63 s each on one H100."]}